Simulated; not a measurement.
{"formula": "LaBiO3", "space_group": "P2_1/m", "property": "Bader charges", "method": {"name": "r²SCAN, with Bader's analysis of the density", "program": "our DFT code", "known_error": "In our tests on over 100 crystals, our DFT code's and VASP's mean charges of an element differed by 0.01 e in the median, and by about 0.3 e at most, in perchlorates, where our DFT code's match a calculation with all the electrons."}, "notes": ["Sites are numbered by element in the order of the structure's list, and are given only where an element's atoms differ by 0.05 e or more.", "A Bader charge is not an oxidation state: in a salt it's usually smaller, and in an alloy it also counts how the atoms share the space.", "Our own script averages the atoms' charges, and gives any maximum of the density on a bond between two like atoms of a non-metal or metalloid to those atoms.", "The values leave out spin–orbit coupling.", "The remaining notes are on the crystal's structure and ground state.", "With spin–orbit coupling a gap in r²SCAN is usually too narrow, so it needn't be nearer the real one than the gap without."], "values": {"mean_charges_e": {"La": 2.16, "Bi": 1.77, "O": -1.31}, "charges_of_unlike_sites_e": {"O1": -1.26, "O2": -1.33}, "mean_basin_volumes_Å3": {"La": 18.4, "Bi": 21.5, "O": 15.3}}, "structure": {"cell": {"a": 3.901, "b": 6.038, "c": 7.338, "beta": 97.25}, "sites": [["La", "2e", 0.1974, 0.25, 0.3704], ["Bi", "2e", 0.5435, 0.25, 0.8501], ["O", "2e", 0.2163, 0.25, 0.0473], ["O", "4f", 0.2884, 0.0096, 0.6563]], "relaxed_in": "r²SCAN", "starting_structure": "a guess, made by putting other elements into another crystal's structure, and relaxing or resizing it with learned potentials"}, "ground_state": {"method": "r²SCAN", "program": "our DFT code", "energy_above_hull_meV_per_atom": 79, "magnetic_order": "none"}, "notes_on_the_results": {"notes": ["The remaining notes are on the crystal's structure and ground state.", "Without spin–orbit coupling, a wide gap in r²SCAN of an oxide of Bi is typically within about 10% of the measured edge of absorption."]}, "run_times": {"this_property": ["Our DFT code, r²SCAN single point with Bader charges (10 atoms, 224 k-points): 19 s on 4 vCPUs (AMD EPYC)."]}}